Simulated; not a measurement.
{"series": "Single impacts of Ar at 50 eV on amorphous Al₂O₃, along the normal, aimed at point 1 of an evenly scattered sequence", "what_changes": "the surface's ending or coverage, and with it the atoms at the aim", "about": "These values are gathered from the members' own records, and the series may have further members that aren't given here. A pair of members is compared in the methods that have both. The methods disagree on it if two put it in opposite orders, each by more than any stated margin, and it's otherwise too close to tell if one is within that margin. Signs are counted likewise. A percentage is null where the mean size is within the margin. Agreement between methods doesn't show that they're right.", "quantities": [{"quantity": "the share of its energy that the projectile takes away, in %", "methods_and_checks": ["Each value is from one trajectory of a neutral atom into a slab at rest, by Born–Oppenheimer dynamics in VASP in the functional that is named. It hasn't been checked against measurements. The periodic cells are small, which can change what leaves and the damage. Such cells were tested against much larger ones with Ar, on a learned potential. Where either cell lost an atom off its top, both lost as many in about 70%. The counts of broken bonds differed by 28% of their mean. Bonds are judged by distance."], "members": [{"member": "a rearranged form of amorphous Al₂O₃ with F", "note": "In r²SCAN: The Ar is still trapped at the end, and once relaxed lies 4.3 Å beneath the host's top, 2.38 Å from the nearest O. Nothing leaves within 241 fs. Once relaxed, atoms of the slab that have moved by over 1 Å: 1 Al and 1 F (the deepest began 0.5 Å beneath the host's top). The furthest move is 5.02 Å. Bonds between its remaining atoms that are broken: 1 Al–O and 1 Al–F. New ones: 3 Al–O and 2 Al–F (1.90 to 2.13 Å). Its own record lists a doubt.", "r²SCAN": 0.0}, {"member": "bare amorphous Al₂O₃", "note": "In r²SCAN: The Ar is reflected, and keeps 2.16 eV (4.3% of its energy). Nothing else leaves within 232 fs. Once relaxed, atoms of the slab that have moved by over 1 Å: 2 Al and 3 O (the deepest began 4.1 Å beneath the host's top). The furthest move is 1.41 Å. Bonds between its remaining atoms that are broken: 5 Al–O. New ones: 7 Al–O (1.80 to 2.19 Å).", "r²SCAN": 4.3}]}, {"quantity": "the projectile's greatest depth beneath the top layer of Al atoms, in Å", "methods_and_checks": ["Each value is from one trajectory of a neutral atom into a slab at rest, by Born–Oppenheimer dynamics in VASP in the functional that is named. It hasn't been checked against measurements. That layer's height is the one above which the slab at rest has about one such atom per 30 Å²."], "members": [{"member": "a rearranged form of amorphous Al₂O₃ with F", "note": "Its highest Al, which is bonded to 3 O and 1 F, lies 0.9 Å above that layer, and its highest atom of any kind 2.3 Å. Its own record lists a doubt.", "r²SCAN": 3.46}, {"member": "bare amorphous Al₂O₃", "note": "Its highest Al, which is bonded to 3 O, lies 0.8 Å above that layer, and its highest atom of any kind 1.3 Å.", "r²SCAN": -0.69}]}, {"quantity": "the greatest kinetic energy of any of the slab's atoms, in eV", "methods_and_checks": ["Each value is from one trajectory of a neutral atom into a slab at rest, by Born–Oppenheimer dynamics in VASP in the functional that is named. It hasn't been checked against measurements."], "members": [{"member": "a rearranged form of amorphous Al₂O₃ with F", "note": "Its own record lists a doubt.", "r²SCAN": 15.21}, {"member": "bare amorphous Al₂O₃", "r²SCAN": 17.38}]}, {"quantity": "the potential energy at the step with the greatest force on the projectile, in eV", "methods_and_checks": ["Single points in VASP on structures from one r²SCAN trajectory for each member, counted from the slab at rest and the projectile far away. All the methods share those structures, and what an impact leaves is partly chance, so their agreement doesn't make a jump between members a trend. No such energy has been checked against a measurement."], "members": [{"member": "a rearranged form of amorphous Al₂O₃ with F", "note": "Its own record lists a doubt.", "r²SCAN": 14.76, "r²SCAN+rVV10": 14.57, "PBEsol": 13.96, "RPBE": 15.24, "HSE06": 14.84}, {"member": "bare amorphous Al₂O₃", "r²SCAN": 21.41, "r²SCAN+rVV10": 21.25, "PBEsol": 20.77, "RPBE": 22.29}], "agreement": {"margin": 0.2, "all methods": {"on_each_member's_sign": {"agree": 2, "disagree": 0}, "on_each_pair's_order": {"agree": 1, "disagree": 0}}, "r²SCAN+rVV10 against r²SCAN": {"on_each_member's_sign": {"agree": 2, "disagree": 0}, "on_each_pair's_order": {"agree": 1, "disagree": 0}, "mean_difference": -0.175, "mean_absolute_difference_as_percent_of_the_mean_size": 1.0, "mean_absolute_difference_in_changes_between_members_as_percent_of_their_mean_size": 0.5}, "PBEsol against r²SCAN": {"on_each_member's_sign": {"agree": 2, "disagree": 0}, "on_each_pair's_order": {"agree": 1, "disagree": 0}, "mean_difference": -0.72, "mean_absolute_difference_as_percent_of_the_mean_size": 4.0, "mean_absolute_difference_in_changes_between_members_as_percent_of_their_mean_size": 2.4}, "RPBE against r²SCAN": {"on_each_member's_sign": {"agree": 2, "disagree": 0}, "on_each_pair's_order": {"agree": 1, "disagree": 0}, "mean_difference": 0.68, "mean_absolute_difference_as_percent_of_the_mean_size": 3.8, "mean_absolute_difference_in_changes_between_members_as_percent_of_their_mean_size": 6.0}}}, {"quantity": "the lasting energy of the relaxed slab and of all that left it, in eV", "methods_and_checks": ["Single points in VASP on structures from one r²SCAN trajectory for each member, counted from the slab at rest and the projectile far away. All the methods share those structures, and what an impact leaves is partly chance, so their agreement doesn't make a jump between members a trend. No such energy has been checked against a measurement. The periodic cells are small, which can change what leaves and the damage. Such cells were tested against much larger ones with Ar, on a learned potential. Where either cell lost an atom off its top, both lost as many in about 70%. The counts of broken bonds differed by 28% of their mean. Bonds are judged by distance."], "members": [{"member": "a rearranged form of amorphous Al₂O₃ with F", "note": "Its own record lists a doubt.", "r²SCAN": 5.41, "r²SCAN+rVV10": 5.11, "PBEsol": 4.84, "RPBE": 6.25}, {"member": "bare amorphous Al₂O₃", "r²SCAN": 1.46, "r²SCAN+rVV10": 1.38, "PBEsol": 1.31, "RPBE": 1.89}], "agreement": {"margin": 0.3, "all methods": {"on_each_member's_sign": {"agree": 2, "disagree": 0}, "on_each_pair's_order": {"agree": 1, "disagree": 0}}, "r²SCAN+rVV10 against r²SCAN": {"on_each_member's_sign": {"agree": 2, "disagree": 0}, "on_each_pair's_order": {"agree": 1, "disagree": 0}, "mean_difference": -0.19, "mean_absolute_difference_as_percent_of_the_mean_size": 5.5, "mean_absolute_difference_in_changes_between_members_as_percent_of_their_mean_size": 5.6}, "PBEsol against r²SCAN": {"on_each_member's_sign": {"agree": 2, "disagree": 0}, "on_each_pair's_order": {"agree": 1, "disagree": 0}, "mean_difference": -0.36, "mean_absolute_difference_as_percent_of_the_mean_size": 10.5, "mean_absolute_difference_in_changes_between_members_as_percent_of_their_mean_size": 10.6}, "RPBE against r²SCAN": {"on_each_member's_sign": {"agree": 2, "disagree": 0}, "on_each_pair's_order": {"agree": 1, "disagree": 0}, "mean_difference": 0.635, "mean_absolute_difference_as_percent_of_the_mean_size": 18.5, "mean_absolute_difference_in_changes_between_members_as_percent_of_their_mean_size": 10.4}}}]}